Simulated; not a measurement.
{"film": "amorphous InGaZnO₄ of low density (5.53 g/cm³)", "defect": "an oxygen vacancy", "series": "Oxygen vacancies in amorphous InGaZnO₄ of low density (5.53 g/cm³), from site to site", "method": "Plane-wave PAW DFT in our DFT code, at the one k-point (¼, ¼, ¼) and at the film's own fixed lattice. r²SCAN found the structures, with the middle of a smooth cutoff at 330 eV in the searches and then at 540 eV. HSE06, DD-PBE0 and HISS are single points at those structures, at 510 eV. DD-PBE0 has 1/ε∞ = 0.292 of exact exchange, by the film's calculated ε∞, and HISS is a double range-separated hybrid. An even number of electrons was relaxed without spin, and then tested for a lower magnetic state in r²SCAN, but in the hybrids only at saddles with a narrow gap. \"HSE06, relaxed\" is no single point, but has each structure converged again in HSE06. At each charge DFT relaxed starting structures about the site, and for a full shell that stayed there a learned potential proposed more. The lowest form at the site was taken, which needn't be the lowest in the cell. Where hops were searched, it then settled, step by step, into any lower minimum that it reaches with its electrons kept, either over less than 0.2 eV or, if that minimum is no hop away, by a way no higher than its lowest hop. Values are for the settled form unless they say otherwise. A vacancy lies at that O site of the perfect film which is left over when all O are matched to those by the least movement, so it can move while trapped electrons stay on some of the same metals. An ionised one often settles at another site, and its main level then includes that move. Annealing, which wasn't done, would let an ionised one find lower sites and the glass close up further about it, and so raise its levels. A hop moves an O or H by over 1.5 Å to another site, or changes what an H is bonded to. It keeps any trapped electrons at every minimum and saddle on its way, and in r²SCAN has a barrier back of at least 0.15 eV. Its barrier is r²SCAN's highest saddle over the start, with no zero-point energy or correction for images. Where it has several, those within 0.1 eV of that one were tested too, and some lower ones, as where its prefactor is large. Its rate adds the waiting time over any of them that lengthens the wait by a quarter or more in some method. An untested one may still be the slowest. A rate is along that one way, and counts no time in any minimum but the start. A hop's end may fall further. A single hop may be undone, so these aren't the activation energies of diffusion. Climbing-image nudged elastic bands (NEBs) ran towards the likeliest neighbouring minima. A saddle was sought at each hump, and any that converged was relaxed down both sides, until saddles, or NEBs with no hump, joined the two ends, or a few rounds had run. The lowest hops found are given, with each sort of end in turn. Rates are from harmonic transition-state theory with quantum modes and no thermal expansion, times Skodje and Truhlar's tunnelling factor for a parabolic barrier. A prefactor is one saddle's rate divided by exp(−barrier/kT), so it includes the zero-point energy, which the barrier leaves out. Every method's rate has r²SCAN's prefactor, in which any other mode within 15 cm⁻¹ of zero counts as 15. The modes are the whole cell's, at the lower cutoff. Structures and charges are r²SCAN's. In, Ga and Zn count as bonded to O within 2.65, 2.35 and 2.5 Å, and to H within 2.45, 2.2 and 2.25. A bond to O is broken or made if it passes that by 0.15 Å on both sides. Coordinates are in Å from the O, the vacant site, the H or the middle of two H.", "film's_making": "The film is modelled by 8 cubic, periodic and stoichiometric cells of 168 atoms, with no surface and no hydrogen of their own. A learned potential cooled each from a melt, at 10 K/ps from 1,900 to 700 K, in a swollen box that it then released, which left it less dense, with wider voids. r²SCAN relaxed the cells to zero pressure, though a cube keeps a shear stress of about 1 GPa, and aged them: it put a vacancy (neutral, and +2) or a proton at each O, or a hydride beside each metal atom, relaxed, undid that and relaxed again, and kept any form that was over 0.04 eV lower with no O–O or metal–metal bond. A wider search can still find lower ones. A sputtered or ALD film isn't made so, and its structure may differ.", "known_errors": "At 34 sites r²SCAN's search was repeated with twice the effort and another seed. Of their 50 lowest barriers, 37 stayed within 0.05 eV. The rest moved by a median of 24%, and three several-fold, mostly as the defect began in another form. At the full cutoff and with opposite finite differences, 12 hops' r²SCAN prefactors moved by 0.08 of a decade (root mean square; 20%), but the harmonic approximation itself wasn't tested. Converged again in cells eight times as large, in r²SCAN at the lower cutoff, 61 barriers moved by 0.10 eV (root mean square; 12% of their mean), and most where the defect rearranges the film widely. Nine more had saddles whose filled level lay over r²SCAN's conduction edge or within 0.3 eV of it, and at least four of those ionised. Even with their electrons kept at the defect, the nine fell by 25% on average (17% in HSE06 at those structures), and two by over 75%. At the same structures, 31 r²SCAN barriers differed in VASP by 0.05 eV (root mean square; 6%). Against the RPA at the same structures, 36 barriers of defects with H were on average 12% lower in r²SCAN, and 7 to 8% in HSE06 and DD-PBE0, while HISS's scattered by 12%. For 24 of bare vacancies, the root mean square difference was 5% in HSE06 and DD-PBE0, 10% in r²SCAN and 14% in HISS. ", "lab_check": "We found no measured barrier or rate that is known to be this defect's, so these values are unchecked. Models of films' anneals and transistors' drift that were built on like calculations have missed their tests against measurements.", "cell": {"atoms": "In24 Ga24 Zn24 O96", "side_Å": 13.11, "film's_density_g/cm³": 5.53}, "site": "cell 1, site 110 (GaZn2), an O that was chosen at random, apart from its cell's others", "charges": [{"charge": "+2", "start": {"vacant_O_site_in_the_perfect_film,_which_isn't_the_chosen_one": {"its_metals_(and_how_many_O_each_has)": "Zn at 1.92 Å (4 O), Zn at 1.93 Å (4 O), Zn at 2.03 Å (4 O), In at 2.13 Å (6 O)", "Bader_charge_e": -1.28, "electron's_potential_energy_over_the_mean_at_O_eV": 0.35}}, "search": "11 relaxations at neighbouring places, 21 NEBs and 20 saddles", "hops": [{"hop": "the vacancy moves", "saddles_on_the_way": 3, "at_the_highest": "a rearrangement on the way", "film's_change": {"furthest_move": "Zn by 1.85 Å", "move_over_0.5_Å": "4 Zn, 10 O, 1 In and 2 Ga", "bonds_broken": "1 In–O, 3 Ga–O and 8 Zn–O", "bonds_made": "5 In–O, 2 Ga–O and 5 Zn–O"}, "saddle": {"its_unstable_mode_moves_most": "Ga", "moving_O's_metals": "Zn at 2.08 Å (4 O), In at 2.10 Å (5 O), In at 2.17 Å (6 O)", "atoms_within_3.5_Å_of_the_moving_O_xyz": "O 0.00 0.00 0.00; Zn -0.31 1.75 1.08; In -2.07 -0.30 -0.03; In 2.09 0.36 -0.45; Ga 0.10 -2.28 -1.31; Zn -0.42 1.88 -1.88; O 1.77 -1.57 -1.40; O -2.11 1.01 -1.79; O -2.28 1.69 1.01; O 0.00 3.06 -0.36; O 1.44 0.94 -2.56; O 2.76 0.22 1.57; O -1.28 -1.79 -2.36; O 0.28 1.72 2.88; O -1.75 -0.36 3.01", "imaginary_wavenumber_cm⁻¹": 104}, "end": {"metals_about_the_emptied_site": "GaZn2"}, "end_over_the_start_eV": {"r²SCAN": 0.31, "HSE06": 0.36, "DD-PBE0": 0.39, "HISS": 0.39}, "barrier_eV": {"r²SCAN": 0.97, "HSE06": 1.09, "DD-PBE0": 1.13, "HISS": 1.2, "HSE06, relaxed": 1.06}, "barrier's_range_across_methods": {"eV": 0.23, "percent_of_their_mean": 21}, "zero-point_change_eV": -0.04, "rates": {"100 °C": {"prefactor_THz": 27.0, "log10_of_the_rate_per_second": {"r²SCAN": 0.4, "HSE06": -1.3, "DD-PBE0": -1.8, "HISS": -2.7, "HSE06, relaxed": -0.9}, "range_in_decades": 3.1}, "250 °C": {"prefactor_THz": 24.0, "log10_of_the_rate_per_second": {"r²SCAN": 4.1, "HSE06": 2.9, "DD-PBE0": 2.5, "HISS": 1.8, "HSE06, relaxed": 3.2}, "range_in_decades": 2.2}, "400 °C": {"prefactor_THz": 22.0, "log10_of_the_rate_per_second": {"r²SCAN": 6.1, "HSE06": 5.2, "DD-PBE0": 4.9, "HISS": 4.4, "HSE06, relaxed": 5.4}, "range_in_decades": 1.7}}, "notes": ["At the end, relaxing in HSE06 led to another structure, with a move of 0.7 Å, so that has no value."]}, {"hop": "the vacancy moves", "saddles_on_the_way": 5, "film's_change": {"furthest_move": "O by 2.58 Å", "move_over_0.5_Å": "10 O, 4 Zn, 3 Ga and 2 In", "bonds_broken": "2 In–O, 2 Ga–O and 8 Zn–O", "bonds_made": "4 In–O, 2 Ga–O and 5 Zn–O"}, "saddle": {"its_unstable_mode_moves_most": "O", "moving_O's_metals": "Ga at 1.81 Å (4 O), Zn at 1.89 Å (4 O), Zn at 2.07 Å (4 O)", "atoms_within_3.5_Å_of_the_moving_O_xyz": "O 0.00 0.00 0.00; Ga 1.08 0.01 -1.44; Zn -0.31 -1.56 1.03; Zn -1.40 1.17 -0.98; O 0.03 1.24 -2.31; O -2.20 1.58 0.63; O 1.58 -1.74 1.70; O 1.03 -1.69 -2.20; Zn -1.91 0.53 2.20; O -0.93 -2.90 -0.17; Zn 2.36 0.13 1.97; O -0.84 -1.00 2.85; O 2.80 0.64 -1.32; In -2.48 -1.84 -1.21", "imaginary_wavenumber_cm⁻¹": 61}, "end": {"metals_about_the_emptied_site": "GaZn2"}, "end_over_the_start_eV": {"r²SCAN": 0.37, "HSE06": 0.39, "DD-PBE0": 0.34, "HISS": 0.23}, "barrier_eV": {"r²SCAN": 1.27, "HSE06": 1.28, "DD-PBE0": 1.25, "HISS": 1.2, "HSE06, relaxed": 1.25}, "barrier's_range_across_methods": {"eV": 0.08, "percent_of_their_mean": 6}, "zero-point_change_eV": 0.04, "rates": {"100 °C": {"prefactor_THz": 1.5, "log10_of_the_rate_per_second": {"r²SCAN": -5.0, "HSE06": -5.1, "DD-PBE0": -4.7, "HISS": -4.0, "HSE06, relaxed": -4.8}, "range_in_decades": 1.0}, "250 °C": {"prefactor_THz": 2.0, "log10_of_the_rate_per_second": {"r²SCAN": 0.1, "HSE06": 0.0, "DD-PBE0": 0.2, "HISS": 0.7, "HSE06, relaxed": 0.2}, "range_in_decades": 0.7}, "400 °C": {"prefactor_THz": 2.3, "log10_of_the_rate_per_second": {"r²SCAN": 2.9, "HSE06": 2.8, "DD-PBE0": 3.0, "HISS": 3.4, "HSE06, relaxed": 3.0}, "range_in_decades": 0.6}}, "notes": ["At the end, relaxing in HSE06 led to another structure, with a move of 0.5 Å, so that has no value."]}, {"hop": "the vacancy moves", "saddles_on_the_way": 3, "at_the_highest": "a rearrangement on the way", "film's_change": {"furthest_move": "O by 2.03 Å", "move_over_0.5_Å": "6 O, 2 Ga, 2 In and 1 Zn", "bonds_broken": "5 In–O, 2 Ga–O and 2 Zn–O", "bonds_made": "3 In–O, 3 Ga–O and 1 Zn–O"}, "saddle": {"its_unstable_mode_moves_most": "Ga", "moving_O's_metals": "Zn at 1.92 Å (4 O), Zn at 1.94 Å (4 O), Zn at 2.21 Å (5 O)", "atoms_within_3.5_Å_of_the_moving_O_xyz": "O 0.00 0.00 0.00; Zn 0.74 -1.70 0.48; Zn -1.90 -0.29 -0.24; Zn 1.81 -0.02 -1.26; Ga 0.20 2.58 -0.45; O 1.47 1.90 -1.49; O 0.98 -1.22 -2.61; O 2.61 -1.59 -0.12; O -1.58 2.64 0.02; O -2.07 -1.91 -1.46; Zn -2.13 1.82 1.76; O 0.61 -2.17 2.47; O -3.09 0.21 1.34; Ga -0.77 -1.82 -2.79", "imaginary_wavenumber_cm⁻¹": 90}, "end": {"metals_about_the_emptied_site": "InGaZn2"}, "end_over_the_start_eV": {"r²SCAN": 1.19, "HSE06": 1.09, "DD-PBE0": 1.06, "HISS": 1.05}, "barrier_eV": {"r²SCAN": 1.44, "HSE06": 1.33, "DD-PBE0": 1.31, "HISS": 1.28, "HSE06, relaxed": 1.3}, "barrier's_range_across_methods": {"eV": 0.16, "percent_of_their_mean": 12}, "zero-point_change_eV": 0.04, "other_saddles_that_slow_it": [{"over_r²SCAN's_highest_eV": {"r²SCAN": -0.03, "HSE06": -0.06, "DD-PBE0": -0.08, "HISS": -0.12}, "imaginary_wavenumber_cm⁻¹": 97, "zero-point_change_eV": 0.07, "prefactor_THz": {"100 °C": 3.2, "250 °C": 4.9, "400 °C": 5.8}}], "rates": {"100 °C": {"prefactor_THz": 19.0, "log10_of_the_rate_per_second": {"r²SCAN": -6.7, "HSE06": -5.0, "DD-PBE0": -4.6, "HISS": -4.1, "HSE06, relaxed": -4.5}, "range_in_decades": 2.6}, "250 °C": {"prefactor_THz": 25.0, "log10_of_the_rate_per_second": {"r²SCAN": -1.1, "HSE06": 0.2, "DD-PBE0": 0.5, "HISS": 0.9, "HSE06, relaxed": 0.5}, "range_in_decades": 2.0}, "400 °C": {"prefactor_THz": 29.0, "log10_of_the_rate_per_second": {"r²SCAN": 2.1, "HSE06": 3.1, "DD-PBE0": 3.3, "HISS": 3.6, "HSE06, relaxed": 3.3}, "range_in_decades": 1.6}}, "notes": ["At the end, relaxing in HSE06 led to another structure, with a move of 0.8 Å, so that has no value.", "Its rates count the other saddle given too, while the barrier and the prefactor beside them are those of r²SCAN's highest alone. A height over it is from single points at both saddles, as the search left them, with spin tested only at a narrow gap. Relaxed HSE06 takes HSE06's."]}]}, {"charge": "0", "start": {"vacant_O_site_in_the_perfect_film,_which_isn't_the_chosen_one": {"its_metals_(and_how_many_O_each_has)": "Ga at 1.84 Å (4 O), Zn at 1.91 Å (4 O), In at 2.06 Å (5 O)", "Bader_charge_e": -1.3, "electron's_potential_energy_over_the_mean_at_O_eV": 0.0}, "trapped_electrons": {"of_the_highest_filled_level": "In with 4 O has 19% (and gains 0.61 e), Ga with 3 O has 14% (and gains 0.50 e), Zn with 4 O has 5% (and gains 0.07 e)", "closest_of_those_metals": "Ga–Zn at 2.59 Å, against 2.83 in the perfect film"}}, "search": "17 relaxations at neighbouring places, 29 NEBs and 33 saddles", "ionising": "It can give electrons to the conduction band. In r²SCAN the lowest such way found has its top 0.80 eV over the start. That is only an upper bound, and has no rate, since the band lies well over its true edge at this k-point. That way is lower than any hop that was found at this charge, so in r²SCAN it would probably ionise first.", "hops": [{"hop": "the vacancy moves", "saddles_on_the_way": 3, "at_the_highest": "a rearrangement on the way", "film's_change": {"furthest_move": "O by 1.59 Å", "move_over_0.5_Å": "4 O and 2 Ga", "bonds_broken": "1 Ga–O and 1 Zn–O", "bonds_made": "3 In–O and 1 Ga–O"}, "saddle": {"its_unstable_mode_moves_most": "O", "moving_O's_metals": "Ga at 1.97 Å (3 O), Ga at 2.05 Å (5 O), In at 2.12 Å (5 O), Zn at 2.25 Å (4 O)", "atoms_within_3.5_Å_of_the_moving_O_xyz": "O 0.00 0.00 0.00; Ga -1.25 1.52 0.14; Ga 1.64 1.19 0.31; In 0.27 -2.10 0.13; Zn -0.43 0.11 2.21; O 0.36 2.44 -0.46; O 2.56 0.28 -1.03; O 1.34 1.09 2.18; O -0.03 -1.79 2.19; O 0.54 -2.08 -2.01; In 1.29 -0.31 -2.72; O -2.43 2.01 -1.21", "imaginary_wavenumber_cm⁻¹": 85}, "end": {"trapped_electrons": {"of_the_highest_filled_level": "Ga with 3 O has 24% (and gains 0.74 e), Zn with 3 O has 21% (and gains 0.43 e)", "closest_of_those_metals": "Ga–Zn at 2.41 Å, against 3.45 in the perfect film"}, "metals_about_the_emptied_site": "InGa2Zn"}, "end_over_the_start_eV": {"r²SCAN": 0.26, "HSE06": 0.29, "DD-PBE0": 0.3, "HISS": 0.31, "HSE06, relaxed": 0.25}, "barrier_eV": {"r²SCAN": 0.95, "HSE06": 1.13, "DD-PBE0": 1.22, "HISS": 1.42, "HSE06, relaxed": 1.1}, "barrier's_range_across_methods": {"eV": 0.48, "percent_of_their_mean": 41}, "zero-point_change_eV": -0.06, "other_saddles_that_slow_it": [{"over_r²SCAN's_highest_eV": {"r²SCAN": -0.04, "HSE06": 0.12, "DD-PBE0": 0.22, "HISS": 0.33}, "imaginary_wavenumber_cm⁻¹": 79, "zero-point_change_eV": -0.1, "prefactor_THz": {"100 °C": 660.0, "250 °C": 450.0, "400 °C": 380.0}}], "rates": {"100 °C": {"prefactor_THz": 52.0, "log10_of_the_rate_per_second": {"DD-PBE0": -4.7}}, "250 °C": {"prefactor_THz": 41.0, "log10_of_the_rate_per_second": {"DD-PBE0": 0.7}}, "400 °C": {"prefactor_THz": 37.0, "log10_of_the_rate_per_second": {"DD-PBE0": 3.7}}}, "notes": ["At the saddle, in r²SCAN, the highest filled level lies over the conduction edge or within 0.3 eV of it, so in a larger cell the band may take its electrons.", "Its rates count the other saddle given too, while the barrier and the prefactor beside them are those of r²SCAN's highest alone. A height over it is from single points at both saddles, as the search left them, with spin tested only at a narrow gap.", "It has no rate in HSE06, HISS and relaxed HSE06, where at another of its saddles the highest filled level lies over the conduction edge or within 0.3 eV of it."]}]}], "note_on_the_runs": "A run of rough relaxations has up to four, with the time of all and the steps of the longest.", "run_times": ["rough r²SCAN relaxations of a search, in our DFT code, 9 runs (167 atoms): 131 to 504 s each on 8 vCPUs (AMD EPYC).", "rough r²SCAN bands, with their saddles and descents, in our DFT code, 50 runs (167 atoms): 120 to 1,539 s each on 8 vCPUs (AMD EPYC).", "r²SCAN saddle search and single point, in our DFT code, 5 runs (167 atoms): 255 to 741 s each on 8 vCPUs (AMD EPYC, Intel Xeon).", "single points in HSE06, DD-PBE0, HISS, with the search for lower states, in our DFT code, 8 runs (167 atoms): 38 to 107 s each on one H200.", "HSE06 saddle search and single point, in our DFT code, 4 runs (167 atoms): 33 to 66 s each on one H200.", "r²SCAN relaxation and single point, in our DFT code, 4 runs (167 atoms): 235 to 290 s each on 8 vCPUs (AMD EPYC).", "HSE06 relaxation and single point, in our DFT code, 4 runs (167 atoms): 22 to 26 s each on one H200.", "the whole cell's rough r²SCAN force constants, by finite differences, in our DFT code, 6 runs (167 atoms): 163 to 206 s each on one H200.", "the whole cell's rough r²SCAN force constants, by finite differences, in our DFT code, 3 runs (167 atoms): 172 to 205 s each on one H100.", "single points in r²SCAN, HSE06, DD-PBE0, HISS, with the search for lower states, in our DFT code, 8 runs (167 atoms): 42 to 222 s each on one H100."]}